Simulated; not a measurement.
{"series": "Selective deposition: Ru(tmm)(CO)₃ [tricarbonyl(trimethylenemethane)ruthenium] on a layer of thiophene on each surface", "what_changes": "the surface", "about": "These values are gathered from the members' own records, and the series may have further members that aren't given here. A pair of members is compared in the methods that have both. The methods disagree on it if two put it in opposite orders, each by more than any stated margin, and it's otherwise too close to tell if one is within that margin. Signs are counted likewise. A percentage is null where the mean size is within the margin. Agreement between methods doesn't show that they're right.", "quantities": [{"quantity": "the whole precursor's adsorption energy on the full layer, in eV", "methods_and_checks": ["Plane-wave PAW DFT on slabs in the DFT code. Learned potentials proposed the structures, r²SCAN+rVV10 converged them, and any other method is a single point on those. Energies have no zero-point terms. Each member has the fastest of its searched reactions, by transition-state theory at 250 °C and 10 Pa, so the sort can change along the series. A product can fall back until its by-product leaves, or until a further step uses it up, which is assumed to take a second. An H atom that splits off an arriving molecule on a metal is assumed not to return. The layer is one packing in a small periodic cell, on an ideal slab, and a missing molecule repeats in every cell. A real layer has a range of gaps, and boundaries and dirt, and can spread aside to make room. A co-reactant can also change it, as by hydrolysing a silane's remaining ligands. So these numbers don't say whether a real film grows. No barrier in a layer has been checked against a measurement. Forty cases on layers were searched again, from another seed and with twice the effort. In r²SCAN+rVV10, 76 bound states moved by 0.06 eV on average (5% of the binding), and three were lower by 0.2 to 0.9 eV. 126 reactions' tops moved by 0.15 eV (13% of their mean distance from the gas's level): 12 were lower by 0.2 to 1.3 eV, and 14 higher by 0.2 to 1.0. So the fastest rate at 250 °C moved over a hundredfold on 17 of 75 faces. Both searches share their potentials and their rules for sites, and can miss the same path. These are calculated steps on ideal slabs, and no forecast of whether or where a film grows, even where the methods agree. A rule that we built on such steps called 22 of 50 published cases of selective deposition rightly (44%), where always saying “no selectivity” gets 25."], "members": [{"member": "bare Ru(0001)", "r²SCAN+rVV10": -0.86, "rev-vdW-DF2": -0.7, "optB88-vdW": -0.9}, {"member": "bare TiN(100)", "r²SCAN+rVV10": -0.81, "rev-vdW-DF2": -0.58, "optB88-vdW": -0.86}]}, {"quantity": "the energy of the fastest reaction's top on the full layer, from the reactants, in eV", "methods_and_checks": ["Plane-wave PAW DFT on slabs in the DFT code. Learned potentials proposed the structures, r²SCAN+rVV10 converged them, and any other method is a single point on those. Energies have no zero-point terms. Each member has the fastest of its searched reactions, by transition-state theory at 250 °C and 10 Pa, so the sort can change along the series. A product can fall back until its by-product leaves, or until a further step uses it up, which is assumed to take a second. An H atom that splits off an arriving molecule on a metal is assumed not to return. The layer is one packing in a small periodic cell, on an ideal slab, and a missing molecule repeats in every cell. A real layer has a range of gaps, and boundaries and dirt, and can spread aside to make room. A co-reactant can also change it, as by hydrolysing a silane's remaining ligands. So these numbers don't say whether a real film grows. No barrier in a layer has been checked against a measurement. Forty cases on layers were searched again, from another seed and with twice the effort. In r²SCAN+rVV10, 76 bound states moved by 0.06 eV on average (5% of the binding), and three were lower by 0.2 to 0.9 eV. 126 reactions' tops moved by 0.15 eV (13% of their mean distance from the gas's level): 12 were lower by 0.2 to 1.3 eV, and 14 higher by 0.2 to 1.0. So the fastest rate at 250 °C moved over a hundredfold on 17 of 75 faces. Both searches share their potentials and their rules for sites, and can miss the same path. These are calculated steps on ideal slabs, and no forecast of whether or where a film grows, even where the methods agree. A rule that we built on such steps called 22 of 50 published cases of selective deposition rightly (44%), where always saying “no selectivity” gets 25."], "members": [{"member": "bare Ru(0001)", "note": "Ru(tmm)(CO)₃ → Ru(tmm)(CO)₂* + CO*.", "r²SCAN+rVV10": -0.27, "rev-vdW-DF2": 0.02, "optB88-vdW": -0.13}, {"member": "bare TiN(100)", "note": "[C₄H₃S]* + Ru(tmm)(CO)₃ → [C₄H₃S]Ru(tmm)(CO)₂* + CO, where the inhibitor's group is in square brackets.", "r²SCAN+rVV10": 1.07, "rev-vdW-DF2": 1.22, "optB88-vdW": 0.88}]}, {"quantity": "the whole precursor's adsorption energy on the layer with one molecule missing, in eV", "methods_and_checks": ["Plane-wave PAW DFT on slabs in the DFT code. Learned potentials proposed the structures, r²SCAN+rVV10 converged them, and any other method is a single point on those. Energies have no zero-point terms. Each member has the fastest of its searched reactions, by transition-state theory at 250 °C and 10 Pa, so the sort can change along the series. A product can fall back until its by-product leaves, or until a further step uses it up, which is assumed to take a second. An H atom that splits off an arriving molecule on a metal is assumed not to return. The layer is one packing in a small periodic cell, on an ideal slab, and a missing molecule repeats in every cell. A real layer has a range of gaps, and boundaries and dirt, and can spread aside to make room. A co-reactant can also change it, as by hydrolysing a silane's remaining ligands. So these numbers don't say whether a real film grows. No barrier in a layer has been checked against a measurement. Forty cases on layers were searched again, from another seed and with twice the effort. In r²SCAN+rVV10, 76 bound states moved by 0.06 eV on average (5% of the binding), and three were lower by 0.2 to 0.9 eV. 126 reactions' tops moved by 0.15 eV (13% of their mean distance from the gas's level): 12 were lower by 0.2 to 1.3 eV, and 14 higher by 0.2 to 1.0. So the fastest rate at 250 °C moved over a hundredfold on 17 of 75 faces. Both searches share their potentials and their rules for sites, and can miss the same path. These are calculated steps on ideal slabs, and no forecast of whether or where a film grows, even where the methods agree. A rule that we built on such steps called 22 of 50 published cases of selective deposition rightly (44%), where always saying “no selectivity” gets 25."], "members": [{"member": "bare Ru(0001)", "note": "It binds more strongly beyond a barrier to its entry.", "r²SCAN+rVV10": -0.85, "rev-vdW-DF2": -0.67, "optB88-vdW": -0.85}, {"member": "bare TiN(100)", "r²SCAN+rVV10": -1.24, "rev-vdW-DF2": -0.95, "optB88-vdW": -1.31}]}, {"quantity": "the energy of the fastest reaction's top on the layer with one molecule missing, from the reactants, in eV", "methods_and_checks": ["Plane-wave PAW DFT on slabs in the DFT code. Learned potentials proposed the structures, r²SCAN+rVV10 converged them, and any other method is a single point on those. Energies have no zero-point terms. Each member has the fastest of its searched reactions, by transition-state theory at 250 °C and 10 Pa, so the sort can change along the series. A product can fall back until its by-product leaves, or until a further step uses it up, which is assumed to take a second. An H atom that splits off an arriving molecule on a metal is assumed not to return. The layer is one packing in a small periodic cell, on an ideal slab, and a missing molecule repeats in every cell. A real layer has a range of gaps, and boundaries and dirt, and can spread aside to make room. A co-reactant can also change it, as by hydrolysing a silane's remaining ligands. So these numbers don't say whether a real film grows. No barrier in a layer has been checked against a measurement. Forty cases on layers were searched again, from another seed and with twice the effort. In r²SCAN+rVV10, 76 bound states moved by 0.06 eV on average (5% of the binding), and three were lower by 0.2 to 0.9 eV. 126 reactions' tops moved by 0.15 eV (13% of their mean distance from the gas's level): 12 were lower by 0.2 to 1.3 eV, and 14 higher by 0.2 to 1.0. So the fastest rate at 250 °C moved over a hundredfold on 17 of 75 faces. Both searches share their potentials and their rules for sites, and can miss the same path. These are calculated steps on ideal slabs, and no forecast of whether or where a film grows, even where the methods agree. A rule that we built on such steps called 22 of 50 published cases of selective deposition rightly (44%), where always saying “no selectivity” gets 25."], "members": [{"member": "bare Ru(0001)", "note": "Ru(tmm)(CO)₃ → C₇H₅O₃Ru* + H*, by C–H scission. Its top is a constrained structure, and no saddle.", "r²SCAN+rVV10": -0.59, "rev-vdW-DF2": -0.28, "optB88-vdW": -0.35}, {"member": "bare TiN(100)", "note": "[C₄H₃S]* + Ru(tmm)(CO)₃ → [C₄H₃S]Ru(tmm)(CO)₂* + CO, where the inhibitor's group is in square brackets. Somewhere on its path other bonds changed too, or an inhibitor was pushed up.", "rev-vdW-DF2": 1.05, "optB88-vdW": 0.7}]}]}